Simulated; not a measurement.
{"series": "Adsorption of water and the alcohols, ROH, on amorphous Al₂O₃ with 7.2 F per nm²", "what_changes": "the group R", "about": "These values are gathered from the members' own records, and the series may have further members that aren't given here. A pair of members is compared in the methods that have both. The methods disagree on it if two put it in opposite orders, each by more than any stated margin, and it's otherwise too close to tell if one is within that margin. Signs are counted likewise. A percentage is null where the mean size is within the margin. Agreement between methods doesn't show that they're right.", "quantities": [{"quantity": "adsorption energy, in eV", "methods_and_checks": ["Plane-wave PAW DFT, with one adsorbate in a periodic slab's cell. A learned potential proposed the poses, r²SCAN+rVV10 relaxed the best, and the other functionals took its lowest structure, which they relaxed again on metals and left as it was elsewhere, so another form may be lower in them. Each value is for the lowest structure found in which the adsorbate stays whole, counted from the clean slab and the free adsorbate, and is negative for binding. A member that reacted in every start, or in effect in its lowest structure, is missing. Reactions weren't searched for and no barrier was calculated, so a member with no remark on a lower product may be only metastable too. Members can also differ in their cell, as each one's coverage shows, and unlike surfaces in their slab's thickness and in how fully they're ended."], "members": [{"member": "H2O", "note": "0.9 per nm²; O bonded to the surface's Al at 1.95 Å, hydrogen-bonded, with 1 Al–F bond of the slab opened; counted from a metastable form of the clean slab; its class is unchecked against measurements", "r²SCAN+rVV10": -1.39, "rev-vdW-DF2": -1.27, "RPBE-D3": -1.21, "HSE06-D3": -1.32, "ωB97M-V": -1.35}, {"member": "MeOH", "note": "0.9 per nm²; O bonded to the surface's Al at 1.93 Å; counted from a metastable form of the clean slab; its class is unchecked against measurements", "r²SCAN+rVV10": -1.58, "rev-vdW-DF2": -1.44, "RPBE-D3": -1.34, "HSE06-D3": -1.49, "ωB97M-V": -1.57}, {"member": "EtOH", "note": "0.9 per nm²; O bonded to the surface's Al at 1.91 Å; counted from a metastable form of the clean slab; its class is unchecked against measurements", "r²SCAN+rVV10": -1.7, "rev-vdW-DF2": -1.56, "RPBE-D3": -1.49, "HSE06-D3": -1.63, "ωB97M-V": -1.7}, {"member": "iPrOH", "note": "0.9 per nm²; O bonded to the surface's Al at 1.90 Å; counted from a metastable form of the clean slab; its class is unchecked against measurements", "r²SCAN+rVV10": -1.76, "rev-vdW-DF2": -1.62, "RPBE-D3": -1.54, "HSE06-D3": -1.7, "ωB97M-V": -1.76}], "agreement": {"margin": 0.05, "all methods": {"on_each_member's_sign": {"agree": 4, "disagree": 0}, "on_each_pair's_order": {"agree": 5, "disagree": 0, "too_close_to_tell": 1}}, "rev-vdW-DF2 against r²SCAN+rVV10": {"on_each_member's_sign": {"agree": 4, "disagree": 0}, "on_each_pair's_order": {"agree": 6, "disagree": 0}, "mean_difference": 0.135, "mean_absolute_difference_as_percent_of_the_mean_size": 8.4, "mean_absolute_difference_in_changes_between_members_as_percent_of_their_mean_size": 4.9}, "RPBE-D3 against r²SCAN+rVV10": {"on_each_member's_sign": {"agree": 4, "disagree": 0}, "on_each_pair's_order": {"agree": 5, "disagree": 0, "too_close_to_tell": 1}, "mean_difference": 0.212, "mean_absolute_difference_as_percent_of_the_mean_size": 13.2, "mean_absolute_difference_in_changes_between_members_as_percent_of_their_mean_size": 15.4}, "HSE06-D3 against r²SCAN+rVV10": {"on_each_member's_sign": {"agree": 4, "disagree": 0}, "on_each_pair's_order": {"agree": 6, "disagree": 0}, "mean_difference": 0.0725, "mean_absolute_difference_as_percent_of_the_mean_size": 4.5, "mean_absolute_difference_in_changes_between_members_as_percent_of_their_mean_size": 7.3}, "ωB97M-V against r²SCAN+rVV10": {"on_each_member's_sign": {"agree": 4, "disagree": 0}, "on_each_pair's_order": {"agree": 6, "disagree": 0}, "mean_difference": 0.0125, "mean_absolute_difference_as_percent_of_the_mean_size": 0.8, "mean_absolute_difference_in_changes_between_members_as_percent_of_their_mean_size": 10.6}}}]}